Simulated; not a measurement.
{"series": "Selective deposition: Ru(EtCp)(dmpd) [(2,4-dimethylpentadienyl)(ethylcyclopentadienyl)ruthenium] on a layer of BuPO₃H₂ [butylphosphonic acid] on each surface", "what_changes": "the surface", "about": "These values are gathered from the members' own records, and the series may have further members that aren't given here. A pair of members is compared in the methods that have both. The methods disagree on it if two put it in opposite orders, each by more than any stated margin, and it's otherwise too close to tell if one is within that margin. Signs are counted likewise. A percentage is null where the mean size is within the margin. Agreement between methods doesn't show that they're right.", "quantities": [{"quantity": "the whole precursor's adsorption energy on the full layer, in eV", "methods_and_checks": ["Plane-wave PAW DFT on slabs in the DFT code. Learned potentials proposed the structures, r²SCAN+rVV10 converged them, and any other method is a single point on those. Energies have no zero-point terms. Each member has the fastest of its searched reactions, by transition-state theory at 250 °C and 10 Pa, so the sort can change along the series. A product can fall back until its by-product leaves, or until a further step uses it up, which is assumed to take a second. An H atom that splits off an arriving molecule on a metal is assumed not to return. The layer is one packing in a small periodic cell, on an ideal slab, and a missing molecule repeats in every cell. A real layer has a range of gaps, and boundaries and dirt, and can spread aside to make room. A co-reactant can also change it, as by hydrolysing a silane's remaining ligands. So these numbers don't say whether a real film grows. No barrier in a layer has been checked against a measurement. Forty cases on layers were searched again, from another seed and with twice the effort. In r²SCAN+rVV10, 76 bound states moved by 0.06 eV on average (5% of the binding), and three were lower by 0.2 to 0.9 eV. 126 reactions' tops moved by 0.15 eV (13% of their mean distance from the gas's level): 12 were lower by 0.2 to 1.3 eV, and 14 higher by 0.2 to 1.0. So the fastest rate at 250 °C moved over a hundredfold on 17 of 75 faces. Both searches share their potentials and their rules for sites, and can miss the same path. These are calculated steps on ideal slabs, and no forecast of whether or where a film grows, even where the methods agree. A rule that we built on such steps called 22 of 50 published cases of selective deposition rightly (44%), where always saying “no selectivity” gets 25."], "members": [{"member": "amorphous SiO₂ with 4.1 OH per nm²", "r²SCAN+rVV10": -0.88, "rev-vdW-DF2": -0.83, "optB88-vdW": -1.18, "HSE06-D3(BJ)": -0.86, "ωB97M-V": -0.98}, {"member": "methylated amorphous SiO₂ (a model of SiOCH), with 2.8 Si–CH₃ and 1.4 OH per nm²", "r²SCAN+rVV10": -0.86, "rev-vdW-DF2": -0.77, "optB88-vdW": -1.13, "HSE06-D3(BJ)": -0.97, "ωB97M-V": -0.96}]}, {"quantity": "the energy of the fastest reaction's top on the full layer, from the reactants, in eV", "methods_and_checks": ["Plane-wave PAW DFT on slabs in the DFT code. Learned potentials proposed the structures, r²SCAN+rVV10 converged them, and any other method is a single point on those. Energies have no zero-point terms. Each member has the fastest of its searched reactions, by transition-state theory at 250 °C and 10 Pa, so the sort can change along the series. A product can fall back until its by-product leaves, or until a further step uses it up, which is assumed to take a second. An H atom that splits off an arriving molecule on a metal is assumed not to return. The layer is one packing in a small periodic cell, on an ideal slab, and a missing molecule repeats in every cell. A real layer has a range of gaps, and boundaries and dirt, and can spread aside to make room. A co-reactant can also change it, as by hydrolysing a silane's remaining ligands. So these numbers don't say whether a real film grows. No barrier in a layer has been checked against a measurement. Forty cases on layers were searched again, from another seed and with twice the effort. In r²SCAN+rVV10, 76 bound states moved by 0.06 eV on average (5% of the binding), and three were lower by 0.2 to 0.9 eV. 126 reactions' tops moved by 0.15 eV (13% of their mean distance from the gas's level): 12 were lower by 0.2 to 1.3 eV, and 14 higher by 0.2 to 1.0. So the fastest rate at 250 °C moved over a hundredfold on 17 of 75 faces. Both searches share their potentials and their rules for sites, and can miss the same path. These are calculated steps on ideal slabs, and no forecast of whether or where a film grows, even where the methods agree. A rule that we built on such steps called 22 of 50 published cases of selective deposition rightly (44%), where always saying “no selectivity” gets 25."], "members": [{"member": "amorphous SiO₂ with 4.1 OH per nm²", "note": "[C₄H₉O₃P]H* + Ru(EtCp)(dmpd) → [C₄H₉O₃P]Ru(EtCp)* + Hdmpd, where the inhibitor's group is in square brackets.", "r²SCAN+rVV10": 0.78, "rev-vdW-DF2": 0.95, "optB88-vdW": 0.43, "HSE06-D3(BJ)": 0.88, "ωB97M-V": 0.64}, {"member": "methylated amorphous SiO₂ (a model of SiOCH), with 2.8 Si–CH₃ and 1.4 OH per nm²", "note": "[C₄H₉O₃P]H* + Ru(EtCp)(dmpd) → [C₄H₉O₃P]Ru(EtCp)* + Hdmpd, where the inhibitor's group is in square brackets. Its top is a constrained structure, and no saddle.", "r²SCAN+rVV10": 0.82, "rev-vdW-DF2": 0.88, "optB88-vdW": 0.58, "HSE06-D3(BJ)": 0.84, "ωB97M-V": 0.82}]}, {"quantity": "the whole precursor's adsorption energy on the layer with one molecule missing, in eV", "methods_and_checks": ["Plane-wave PAW DFT on slabs in the DFT code. Learned potentials proposed the structures, r²SCAN+rVV10 converged them, and any other method is a single point on those. Energies have no zero-point terms. Each member has the fastest of its searched reactions, by transition-state theory at 250 °C and 10 Pa, so the sort can change along the series. A product can fall back until its by-product leaves, or until a further step uses it up, which is assumed to take a second. An H atom that splits off an arriving molecule on a metal is assumed not to return. The layer is one packing in a small periodic cell, on an ideal slab, and a missing molecule repeats in every cell. A real layer has a range of gaps, and boundaries and dirt, and can spread aside to make room. A co-reactant can also change it, as by hydrolysing a silane's remaining ligands. So these numbers don't say whether a real film grows. No barrier in a layer has been checked against a measurement. Forty cases on layers were searched again, from another seed and with twice the effort. In r²SCAN+rVV10, 76 bound states moved by 0.06 eV on average (5% of the binding), and three were lower by 0.2 to 0.9 eV. 126 reactions' tops moved by 0.15 eV (13% of their mean distance from the gas's level): 12 were lower by 0.2 to 1.3 eV, and 14 higher by 0.2 to 1.0. So the fastest rate at 250 °C moved over a hundredfold on 17 of 75 faces. Both searches share their potentials and their rules for sites, and can miss the same path. These are calculated steps on ideal slabs, and no forecast of whether or where a film grows, even where the methods agree. A rule that we built on such steps called 22 of 50 published cases of selective deposition rightly (44%), where always saying “no selectivity” gets 25."], "members": [{"member": "amorphous SiO₂ with 4.1 OH per nm²", "r²SCAN+rVV10": -0.91, "rev-vdW-DF2": -0.88, "optB88-vdW": -1.31, "HSE06-D3(BJ)": -0.99, "ωB97M-V": -1.07}]}, {"quantity": "the energy of the fastest reaction's top on the layer with one molecule missing, from the reactants, in eV", "methods_and_checks": ["Plane-wave PAW DFT on slabs in the DFT code. Learned potentials proposed the structures, r²SCAN+rVV10 converged them, and any other method is a single point on those. Energies have no zero-point terms. Each member has the fastest of its searched reactions, by transition-state theory at 250 °C and 10 Pa, so the sort can change along the series. A product can fall back until its by-product leaves, or until a further step uses it up, which is assumed to take a second. An H atom that splits off an arriving molecule on a metal is assumed not to return. The layer is one packing in a small periodic cell, on an ideal slab, and a missing molecule repeats in every cell. A real layer has a range of gaps, and boundaries and dirt, and can spread aside to make room. A co-reactant can also change it, as by hydrolysing a silane's remaining ligands. So these numbers don't say whether a real film grows. No barrier in a layer has been checked against a measurement. Forty cases on layers were searched again, from another seed and with twice the effort. In r²SCAN+rVV10, 76 bound states moved by 0.06 eV on average (5% of the binding), and three were lower by 0.2 to 0.9 eV. 126 reactions' tops moved by 0.15 eV (13% of their mean distance from the gas's level): 12 were lower by 0.2 to 1.3 eV, and 14 higher by 0.2 to 1.0. So the fastest rate at 250 °C moved over a hundredfold on 17 of 75 faces. Both searches share their potentials and their rules for sites, and can miss the same path. These are calculated steps on ideal slabs, and no forecast of whether or where a film grows, even where the methods agree. A rule that we built on such steps called 22 of 50 published cases of selective deposition rightly (44%), where always saying “no selectivity” gets 25."], "members": [{"member": "amorphous SiO₂ with 4.1 OH per nm²", "note": "[C₄H₉O₃P]H* + Ru(EtCp)(dmpd) → [C₄H₉O₃P]Ru(EtCp)* + Hdmpd, where the inhibitor's group is in square brackets. Its top is a constrained structure, and no saddle.", "r²SCAN+rVV10": 0.04, "rev-vdW-DF2": 0.16, "optB88-vdW": -0.46, "HSE06-D3(BJ)": 0.2, "ωB97M-V": 0.07}]}]}